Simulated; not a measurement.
{"formula": "Cu18Ga", "space_group": "R-3", "property": "Bader charges", "method": {"name": "r²SCAN, with Bader's analysis of the density", "program": "our DFT code", "known_error": "In our tests on over 100 crystals, our DFT code's and VASP's mean charges of an element differed by 0.01 e in the median, and by about 0.3 e at most, in perchlorates, where our DFT code's match a calculation with all the electrons."}, "notes": ["A Bader charge is not an oxidation state: in a salt it's usually smaller, and in an alloy it also counts how the atoms share the space.", "Our own script averages the atoms' charges, and gives any maximum of the density on a bond between two like atoms of a non-metal or metalloid to those atoms.", "Electrons between the atoms, as in an electride, count as an atom's unless the density has a maximum there."], "structure": {"cell": {"a": 11.072, "c": 6.222}, "sites": [["Cu", "18f", 0.0175, 0.1411, 0.6645], ["Cu", "18f", 0.0354, 0.2814, 0.3331], ["Cu", "18f", 0.0687, 0.561, 0.6664], ["Ga", "3a", 0, 0, 0]], "relaxed_in": "r²SCAN", "starting_structure": "a guess, made by putting other elements into another crystal's structure, and relaxing or resizing it with learned potentials"}, "values": {"mean_charges_e": {"Cu": -0.01, "Ga": 0.27}, "mean_basin_volumes_Å3": {"Cu": 11.5, "Ga": 12.4}}, "ground_state": {"method": "r²SCAN", "program": "our DFT code", "energy_above_hull_meV_per_atom": 2, "magnetic_order": "none"}, "run_times": {"this_property": ["Our DFT code, r²SCAN single point with Bader charges (19 atoms, 1,080 k-points): 2.3 min on 16 vCPUs (Intel Xeon)."]}}